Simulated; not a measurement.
{"series": "Adsorption of the compounds M(NMe2)4 on Ge(100)-(2×1), with one H on each dimer atom", "what_changes": "the central atom M", "about": "These values are gathered from the members' own records, and the series may have further members that aren't given here. A pair of members is compared in the methods that have both. The methods disagree on it if two put it in opposite orders, each by more than any stated margin, and it's otherwise too close to tell if one is within that margin. Signs are counted likewise. A percentage is null where the mean size is within the margin. Agreement between methods doesn't show that they're right.", "quantities": [{"quantity": "adsorption energy, in eV", "methods_and_checks": ["Plane-wave PAW DFT, with one adsorbate in a periodic slab's cell. A learned potential proposed the poses, r²SCAN+rVV10 relaxed the best, and the other functionals took its lowest structure, which they relaxed again on metals and left as it was elsewhere, so another form may be lower in them. Each value is for the lowest structure found in which the adsorbate stays whole, counted from the clean slab and the free adsorbate, and is negative for binding. A member that reacted in every start, or in effect in its lowest structure, is missing. Reactions weren't searched for and no barrier was calculated, so a member with no remark on a lower product may be only metastable too. Members can also differ in their cell, as each one's coverage shows, and unlike surfaces in their slab's thickness and in how fully they're ended."], "members": [{"member": "Ti(NMe2)4", "note": "0.8 per nm²; no bond to the surface; its class is unchecked against measurements", "r²SCAN+rVV10": -0.66, "rev-vdW-DF2": -0.58, "RPBE-D3": -0.62, "HSE06-D3": -0.8, "ωB97M-V": -0.76}, {"member": "Zr(NMe2)4", "note": "0.8 per nm²; no bond to the surface; its class is unchecked against measurements", "r²SCAN+rVV10": -0.71, "rev-vdW-DF2": -0.6, "RPBE-D3": -0.65, "HSE06-D3": -0.86, "ωB97M-V": -0.82}, {"member": "Sn(NMe2)4", "note": "0.8 per nm²; no bond to the surface; the search also met a lower product of a reaction, at -1.56 eV in r²SCAN+rVV10; its class is unchecked against measurements", "r²SCAN+rVV10": -0.72, "rev-vdW-DF2": -0.61, "RPBE-D3": -0.63, "HSE06-D3": -0.88, "ωB97M-V": -0.85}, {"member": "Hf(NMe2)4", "note": "0.8 per nm²; no bond to the surface; its class is unchecked against measurements", "r²SCAN+rVV10": -0.7, "rev-vdW-DF2": -0.6, "RPBE-D3": -0.65, "HSE06-D3": -0.85, "ωB97M-V": -0.81}], "agreement": {"margin": 0.05, "all methods": {"on_each_member's_sign": {"agree": 4, "disagree": 0}, "on_each_pair's_order": {"agree": 0, "disagree": 0, "too_close_to_tell": 6}}, "rev-vdW-DF2 against r²SCAN+rVV10": {"on_each_member's_sign": {"agree": 4, "disagree": 0}, "on_each_pair's_order": {"agree": 0, "disagree": 0, "too_close_to_tell": 6}, "mean_difference": 0.1, "mean_absolute_difference_as_percent_of_the_mean_size": 14.3, "mean_absolute_difference_in_changes_between_members_as_percent_of_their_mean_size": null}, "RPBE-D3 against r²SCAN+rVV10": {"on_each_member's_sign": {"agree": 4, "disagree": 0}, "on_each_pair's_order": {"agree": 0, "disagree": 0, "too_close_to_tell": 6}, "mean_difference": 0.06, "mean_absolute_difference_as_percent_of_the_mean_size": 8.6, "mean_absolute_difference_in_changes_between_members_as_percent_of_their_mean_size": null}, "HSE06-D3 against r²SCAN+rVV10": {"on_each_member's_sign": {"agree": 4, "disagree": 0}, "on_each_pair's_order": {"agree": 1, "disagree": 0, "too_close_to_tell": 5}, "mean_difference": -0.15, "mean_absolute_difference_as_percent_of_the_mean_size": 21.5, "mean_absolute_difference_in_changes_between_members_as_percent_of_their_mean_size": null}, "ωB97M-V against r²SCAN+rVV10": {"on_each_member's_sign": {"agree": 4, "disagree": 0}, "on_each_pair's_order": {"agree": 1, "disagree": 0, "too_close_to_tell": 5}, "mean_difference": -0.113, "mean_absolute_difference_as_percent_of_the_mean_size": 16.1, "mean_absolute_difference_in_changes_between_members_as_percent_of_their_mean_size": null}}}]}